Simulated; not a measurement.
{"series": "He in conducting carbides, between the sites", "what_changes": "the host", "about": "These values are gathered from the members' own records, and the series may have further members that aren't given here. A pair of members is compared in the methods that have both. The methods disagree on it if two put it in opposite orders, each by more than any stated margin, and it's otherwise too close to tell if one is within that margin. Signs are counted likewise. A percentage is null where the mean size is within the margin. Agreement between methods doesn't show that they're right.", "quantities": [{"quantity": "the static solution energy from the guest's element, in eV", "methods_and_checks": ["The guest's element is taken as He gas. Calculated in VASP, in an ideal crystal, at r²SCAN's structures, which began from learned potentials' searches. The other methods are single points. We found no sound measurement for this sort of guest and host, so these values are unchecked."], "members": [{"member": "TiC", "note": "In its lowest form the guest has taken a host atom's site, and pushed that atom out.", "r²SCAN": 4.91, "r²SCAN+rVV10": 5.02, "PBEsol": 4.49, "RPBE": 4.57}, {"member": "Ti₂AlC", "r²SCAN": 2.46, "r²SCAN+rVV10": 2.45, "PBEsol": 2.39, "RPBE": 2.56}, {"member": "Mo₂C", "r²SCAN": 4.22, "r²SCAN+rVV10": 4.22, "PBEsol": 4.21, "RPBE": 4.42}, {"member": "TaC", "r²SCAN": 5.94, "r²SCAN+rVV10": 5.92, "PBEsol": 5.9, "RPBE": 6.08}, {"member": "WC", "r²SCAN": 5.34, "r²SCAN+rVV10": 5.31, "PBEsol": 5.34, "RPBE": 5.66}], "agreement": {"margin": 0.03, "all methods": {"on_each_member's_sign": {"agree": 5, "disagree": 0}, "on_each_pair's_order": {"agree": 10, "disagree": 0}}, "r²SCAN+rVV10 against r²SCAN": {"on_each_member's_sign": {"agree": 5, "disagree": 0}, "on_each_pair's_order": {"agree": 10, "disagree": 0}, "mean_difference": 0.01, "mean_absolute_difference_as_percent_of_the_mean_size": 0.7, "mean_absolute_difference_in_changes_between_members_as_percent_of_their_mean_size": 3.7}, "PBEsol against r²SCAN": {"on_each_member's_sign": {"agree": 5, "disagree": 0}, "on_each_pair's_order": {"agree": 10, "disagree": 0}, "mean_difference": -0.108, "mean_absolute_difference_as_percent_of_the_mean_size": 2.4, "mean_absolute_difference_in_changes_between_members_as_percent_of_their_mean_size": 11.1}, "RPBE against r²SCAN": {"on_each_member's_sign": {"agree": 5, "disagree": 0}, "on_each_pair's_order": {"agree": 10, "disagree": 0}, "mean_difference": 0.084, "mean_absolute_difference_as_percent_of_the_mean_size": 4.8, "mean_absolute_difference_in_changes_between_members_as_percent_of_their_mean_size": 17.6}}}, {"quantity": "the static migration barrier in the easiest direction, in eV", "methods_and_checks": ["Calculated in VASP, in an ideal crystal, at r²SCAN's structures, which began from learned potentials' searches. The other methods are single points. We found no sound measurement for this sort of guest and host, so these values are unchecked."], "members": [{"member": "TiC", "note": "In its lowest form the guest has taken a host atom's site, and pushed that atom out. With vacancies in equilibrium, r²SCAN has at most about 10^-15 of the guests as interstitials at 400 °C.", "r²SCAN": 1.1, "r²SCAN+rVV10": 1.0, "PBEsol": 1.4, "RPBE": 1.47}, {"member": "Ti₂AlC", "r²SCAN": 0.45, "r²SCAN+rVV10": 0.44, "PBEsol": 0.32, "RPBE": 0.41}, {"member": "Mo₂C", "note": "With vacancies in equilibrium, r²SCAN has at most about 10^-2 of the guests as interstitials at 400 °C.", "r²SCAN": 0.36, "r²SCAN+rVV10": 0.39, "PBEsol": 0.35, "RPBE": 0.32}, {"member": "TaC", "note": "With vacancies in equilibrium, r²SCAN has at most about 10^-13 of the guests as interstitials at 400 °C. Its own record lists a doubt.", "r²SCAN": 0.67, "r²SCAN+rVV10": 0.7, "PBEsol": 0.69, "RPBE": 0.66}, {"member": "WC", "r²SCAN": 1.22, "r²SCAN+rVV10": 1.22, "PBEsol": 1.0, "RPBE": 0.87}], "agreement": {"margin": 0.03, "all methods": {"on_each_member's_sign": {"agree": 5, "disagree": 0}, "on_each_pair's_order": {"agree": 8, "disagree": 1, "too_close_to_tell": 1}}, "r²SCAN+rVV10 against r²SCAN": {"on_each_member's_sign": {"agree": 5, "disagree": 0}, "on_each_pair's_order": {"agree": 10, "disagree": 0}, "mean_difference": -0.01, "mean_absolute_difference_as_percent_of_the_mean_size": 4.5, "mean_absolute_difference_in_changes_between_members_as_percent_of_their_mean_size": 12.7}, "PBEsol against r²SCAN": {"on_each_member's_sign": {"agree": 5, "disagree": 0}, "on_each_pair's_order": {"agree": 8, "disagree": 1, "too_close_to_tell": 1}, "mean_difference": -0.008, "mean_absolute_difference_as_percent_of_the_mean_size": 17.9, "mean_absolute_difference_in_changes_between_members_as_percent_of_their_mean_size": 50.2}, "RPBE against r²SCAN": {"on_each_member's_sign": {"agree": 5, "disagree": 0}, "on_each_pair's_order": {"agree": 9, "disagree": 1}, "mean_difference": -0.014, "mean_absolute_difference_as_percent_of_the_mean_size": 21.3, "mean_absolute_difference_in_changes_between_members_as_percent_of_their_mean_size": 62.0}}}, {"quantity": "log₁₀ of a lone interstitial's diffusivity in m²/s, in the fastest direction at 400 °C, by transition-state theory with the guest's own vibrations", "methods_and_checks": ["Calculated in VASP, in an ideal crystal, at r²SCAN's structures, which began from learned potentials' searches. The other methods are single points. We found no sound measurement for this sort of guest and host, so these values are unchecked."], "members": [{"member": "TiC", "note": "In its lowest form the guest has taken a host atom's site, and pushed that atom out. With vacancies in equilibrium, r²SCAN has at most about 10^-15 of the guests as interstitials at 400 °C.", "r²SCAN": -16.4, "r²SCAN+rVV10": -15.7, "PBEsol": -18.5, "RPBE": -19.2}, {"member": "Ti₂AlC", "r²SCAN": -10.0, "r²SCAN+rVV10": -9.9, "PBEsol": -9.1, "RPBE": -9.7}, {"member": "Mo₂C", "note": "With vacancies in equilibrium, r²SCAN has at most about 10^-2 of the guests as interstitials at 400 °C.", "r²SCAN": -8.9, "r²SCAN+rVV10": -9.1, "PBEsol": -8.9, "RPBE": -8.7}, {"member": "TaC", "note": "With vacancies in equilibrium, r²SCAN has at most about 10^-13 of the guests as interstitials at 400 °C. Its own record lists a doubt.", "r²SCAN": -11.1, "r²SCAN+rVV10": -11.3, "PBEsol": -11.2, "RPBE": -11.0}, {"member": "WC", "r²SCAN": -15.5, "r²SCAN+rVV10": -15.5, "PBEsol": -13.8, "RPBE": -12.9}], "agreement": {"margin": 0.3, "all methods": {"on_each_member's_sign": {"agree": 5, "disagree": 0}, "on_each_pair's_order": {"agree": 8, "disagree": 0, "too_close_to_tell": 2}}, "r²SCAN+rVV10 against r²SCAN": {"on_each_member's_sign": {"agree": 5, "disagree": 0}, "on_each_pair's_order": {"agree": 9, "disagree": 0, "too_close_to_tell": 1}, "mean_difference": 0.08, "mean_absolute_difference_as_percent_of_the_mean_size": 1.9, "mean_absolute_difference_in_changes_between_members_as_percent_of_their_mean_size": 10.2}, "PBEsol against r²SCAN": {"on_each_member's_sign": {"agree": 5, "disagree": 0}, "on_each_pair's_order": {"agree": 9, "disagree": 0, "too_close_to_tell": 1}, "mean_difference": 0.08, "mean_absolute_difference_as_percent_of_the_mean_size": 7.8, "mean_absolute_difference_in_changes_between_members_as_percent_of_their_mean_size": 42.0}, "RPBE against r²SCAN": {"on_each_member's_sign": {"agree": 5, "disagree": 0}, "on_each_pair's_order": {"agree": 10, "disagree": 0}, "mean_difference": 0.08, "mean_absolute_difference_as_percent_of_the_mean_size": 9.7, "mean_absolute_difference_in_changes_between_members_as_percent_of_their_mean_size": 53.7}}}]}